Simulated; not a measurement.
{"material": "Pnma BaCO₃(001) on Cmcm BaZnOS(010)", "family": "junctions of semiconductors and insulators", "design": {"substrate": "BaZnOS", "film": "BaCO3", "fit": 1}, "method": "One abrupt interface between two stoichiometric slabs in vacuum, at 0 K, with the film strained to the substrate. Indices are on the axes of each space group's standard setting. Each crystal was relaxed beforehand in r²SCAN+rVV10 in VASP. The learned potential PET-MAD ranked its faces and endings, and with D3 chose the arrangement, and but for magnetic metals and some other magnets set the film's thinning and inner displacements and each slab's far face, which DFT holds as they are. r²SCAN+rVV10 in our DFT code (PAW, 480 eV, dipole correction) relaxed up to 6 Å on each side of the interface, and the same atoms of each slab alone, for up to three pairs of endings. The values are those of the pair with the highest work of separation less the cost of its two cuts, which is the potential's less what the bare slabs gain in DFT. Band edges are those of the unstrained bulk crystals in HSE06, plus any spin–orbit shift from r²SCAN in VASP, lined up by the atoms' potentials in each slab's middle, and followed to the interface along any field there.", "check_against_measurements": {"summary": "The valence offsets were compared with published measurements on 103 pairs, whatever face was measured, and the conduction offsets on 40, many of them derived from measured gaps. They were 0.91 and 0.93 eV off (root mean square). Half of the valence offsets were within 0.38 eV, but 19 missed by over 1 eV, and the worst by 3.9 eV. Sorted afterwards, those with a face that is said to be made neutral by a partly filled plane, or with a warning of a field, did no better than predicting no change, and those with a gap of over 6 eV were about 1.2 eV off. The work and the dipole are unchecked. About a fifth of the library was added after this comparison: most of its magnets, ordered alloys and semimetals, every crystal of over 24 atoms, and those with Pr, Nd or a noble gas.", "properties": {"valence offset": {"bar": "missed, with a mean error in a change of 0.92 eV, against a bar of 0.35 and 1.76 for predicting no change", "least_change_taken_as_resolved": "0.95 eV"}, "conduction offset": {"bar": "missed, with a mean error in a change of 0.70 eV, against a bar of 0.35 and 1.42 for predicting no change", "least_change_taken_as_resolved": "0.95 eV"}}}, "known_limit": "Our DFT code often warns that a k-mesh, which is shifted off Γ, lacks the crystal's symmetry. For 107 bulk crystals with that warning, the HSE06 gaps were within 0.1 eV of VASP's. Its effect on the slabs is untested.", "warnings": ["Nothing tests how far the two crystals would react in time, or whether this interface could be grown. Other faces, endings or oxygen contents can give very different values."], "substrate": {"formula": "BaZnOS", "space_group": "Cmcm", "lattice_lengths_A": [3.932, 12.838, 6.094], "face": "(010)", "cells_in_the_ending": 1, "outer_planes_before_relaxing": "S, BaZn at 1.2 Å, O₂ at 2.5 Å", "on_the_relaxed_bare_face": "each element's outermost atom lies at a depth of 0.0 Å for S, 1.2 Å for Zn, 1.2 Å for Ba and 2.5 Å for O", "hse06_gap_eV": 3.38, "r2scan_rvv10_gap_without_spin_orbit_coupling_eV": 2.62, "spin_orbit_coupling_included": true, "bare_ionisation_energy_eV": 6.26, "bare_electron_affinity_eV": 2.88}, "film": {"formula": "BaCO3", "space_group": "Pnma", "lattice_lengths_A": [6.271, 5.323, 8.919], "face": "(001)", "cells_in_the_ending": 1, "outer_planes_before_relaxing": "BaO, O₂ at 0.9 Å, C₂ at 1.5 Å, O₂ at 2.1 Å", "on_the_relaxed_bare_face": "each element's outermost atom lies at a depth of 0.0 Å for O, 0.0 Å for Ba and 1.3 Å for C", "note": "The lattice lengths are the unstrained crystal's, and the bare levels the strained film's.", "hse06_gap_eV": 6.26, "r2scan_rvv10_gap_without_spin_orbit_coupling_eV": 4.91, "spin_orbit_coupling_included": true, "bare_ionisation_energy_eV": 5.3, "bare_electron_affinity_eV": -0.97}, "fit": "3 cells of BaCO₃(001) on 4 of BaZnOS(010), with [100] along [001], in 95.9 Å² and 246 atoms; the film is strained by −1.5% and −2.8% in the plane and +1.9% along its normal", "values": {"valence_offset_eV": 0.85, "conduction_offset_eV": 3.73, "work_of_separation_J_per_m2": 0.28, "shortest_distance_across_A": 3.21, "interface_dipole_eV": -0.12, "alignment": "staggered (type II), with the lower conduction edge in BaZnOS and the higher valence edge in BaCO₃"}, "standard_errors": {}, "definitions": {"valence_offset_eV": "The film's valence edge less the substrate's.", "conduction_offset_eV": "The film's conduction edge less the substrate's.", "work_of_separation_J_per_m2": "The energy to part the interface into two relaxed slabs, with the film still strained.", "shortest_distance_across_A": "The shortest distance between an atom of the substrate and one of the film.", "interface_dipole_eV": "How far joining raises the film's levels against the substrate's, from where a common vacuum level puts them."}, "search": ["the learned potential PET-MAD, with D3's dispersion, relaxed 32 placings, and has a work of separation of 0.33 J/m² for this one", "BaZnOS ends, before relaxing and in one cell of its face, in S, BaZn at 1.2 Å, O₂ at 2.5 Å", "BaCO₃ ends, before relaxing and in one cell of its face, in BaO, O₂ at 0.9 Å, C₂ at 1.5 Å, O₂ at 2.1 Å"], "other_endings": [], "bonding": "shortest distance across 3.21 Å (Ba–S, the film's atom first); contacts within 1.17 times their covalent radii and 0.7 Å of both atoms' shortest: Ba–S 4.2 per nm² at 3.21–3.52 Å", "structure": {"cell_A": [[0.0, 6.094, 0.0], [-15.728, 0.0, 0.0], [0.0, 0.0, 56.0]], "symbols": "S Ba Zn O O Zn Ba S S Ba Zn O O Zn Ba S S Ba Zn O O Zn Ba S S Ba Zn O O Zn Ba S S Ba Zn O O Zn Ba S S Ba Zn O O Zn Ba S S Ba Zn O O Zn Ba S S Ba Zn O O Zn Ba S S Ba Zn O O Zn Ba S S Ba Zn O O Zn Ba S S Ba Zn O O Zn Ba S S Ba Zn O O Zn Ba S Ba O O O C C O O O Ba Ba O O O C C O O O Ba Ba O O O C C O O O Ba Ba O O O C C O O O Ba Ba O O O C C O O O Ba Ba O O O C C O O O Ba Ba O O O C C O O O Ba Ba O O O C C O O O Ba Ba O O O C C O O O Ba Ba O O O C C O O O Ba Ba O O O C C O O O Ba Ba O O O C C O O O Ba Ba O O O C C O O O Ba Ba O O O C C O O O Ba Ba O O O C C O O O Ba", "substrate_atoms": 96, "positions_from_the_learned_potential_A": [[-9.83, 1.52, 7.22], [-9.83, 4.57, 8.39], [-11.8, 1.52, 8.39], [-11.8, 3.07, 9.68], [-11.8, 6.06, 9.67], [-7.86, 4.57, 10.97], [-9.83, 1.53, 11.03], [-9.83, 4.57, 12.17], [-11.8, 1.52, 13.62], [-11.8, 4.57, 14.73], [-9.83, 1.52, 14.84], [-9.83, 3.05, 16.1], [-9.83, 0.0, 16.1], [-9.83, 4.57, 17.37], [-7.86, 1.52, 17.47], [-11.8, 4.57, 18.58], [-9.81, 1.53, 20.01], [-9.81, 4.58, 21.15], [-11.75, 1.52, 21.22], [-11.77, 3.0, 22.54], [-11.78, 0.03, 22.52], [-7.87, 4.59, 23.79], [-9.84, 1.53, 23.9], [-9.81, 4.6, 24.99], [-5.9, 1.52, 7.22], [-5.9, 4.57, 8.39], [-7.87, 1.52, 8.39], [-7.87, 3.07, 9.68], [-7.87, 6.06, 9.67], [-3.93, 4.57, 10.97], [-5.89, 1.53, 11.03], [-5.9, 4.57, 12.17], [-7.86, 1.52, 13.62], [-7.86, 4.57, 14.73], [-5.9, 1.52, 14.84], [-5.9, 3.05, 16.1], [-5.9, 0.0, 16.1], [-5.9, 4.57, 17.37], [-3.93, 1.52, 17.47], [-7.86, 4.57, 18.58], [-5.91, 1.53, 20.01], [-5.92, 4.58, 21.15], [-7.87, 1.54, 21.25], [-7.87, 3.02, 22.55], [-7.87, 0.05, 22.54], [-3.97, 4.57, 23.78], [-5.89, 1.53, 23.89], [-5.92, 4.6, 24.98], [-1.97, 1.52, 7.22], [-1.96, 4.57, 8.39], [-3.93, 1.52, 8.39], [-3.94, 3.07, 9.68], [-3.93, 6.06, 9.67], [-0.0, 4.57, 10.97], [-1.96, 1.53, 11.03], [-1.97, 4.57, 12.17], [-3.93, 1.52, 13.62], [-3.93, 4.57, 14.73], [-1.97, 1.52, 14.84], [-1.97, 3.05, 16.1], [-1.97, 0.0, 16.1], [-1.97, 4.57, 17.37], [-0.0, 1.52, 17.47], [-3.93, 4.57, 18.58], [-1.99, 1.52, 20.02], [-1.99, 4.57, 21.14], [-3.97, 1.52, 21.22], [-3.96, 3.01, 22.53], [-3.95, 0.03, 22.52], [-0.0, 4.55, 23.75], [-1.95, 1.5, 23.75], [-1.97, 4.58, 24.88], [-13.76, 1.52, 7.22], [-13.76, 4.57, 8.39], [-0.0, 1.52, 8.39], [-0.0, 3.07, 9.68], [-0.0, 6.06, 9.67], [-11.8, 4.57, 10.97], [-13.76, 1.53, 11.03], [-13.76, 4.57, 12.17], [-15.73, 1.52, 13.62], [-15.73, 4.57, 14.73], [-13.76, 1.52, 14.84], [-13.76, 3.05, 16.1], [-13.76, 0.0, 16.1], [-13.76, 4.57, 17.37], [-11.8, 1.52, 17.47], [-15.73, 4.57, 18.58], [-13.74, 1.52, 20.03], [-13.74, 4.57, 21.14], [-15.73, 1.52, 21.18], [-0.0, 3.0, 22.49], [-0.0, 0.02, 22.48], [-11.76, 4.57, 23.78], [-13.77, 1.5, 23.75], [-13.76, 4.58, 24.89], [-7.86, 0.56, 48.76], [-10.49, 5.77, 48.78], [-11.61, 2.52, 47.98], [-9.37, 2.51, 47.98], [-10.49, 5.63, 47.51], [-10.49, 2.54, 47.36], [-11.6, 5.6, 46.85], [-9.37, 5.59, 46.85], [-10.49, 2.6, 46.06], [-7.86, 3.53, 45.88], [-10.49, 0.44, 44.39], [-7.87, 1.4, 44.19], [-6.76, 4.48, 43.47], [-8.97, 4.47, 43.48], [-7.87, 1.43, 42.9], [-7.87, 4.48, 42.82], [-6.76, 1.43, 42.25], [-8.97, 1.43, 42.25], [-7.87, 4.45, 41.52], [-10.49, 3.47, 41.35], [-7.86, 0.46, 39.83], [-10.49, 5.58, 39.66], [-11.59, 2.52, 38.93], [-9.38, 2.5, 38.93], [-10.49, 5.55, 38.36], [-10.49, 2.5, 38.28], [-11.59, 5.56, 37.7], [-9.38, 5.55, 37.71], [-10.49, 2.54, 36.98], [-7.86, 3.51, 36.8], [-10.49, 0.42, 35.29], [-7.87, 1.4, 35.11], [-6.76, 4.48, 34.39], [-8.97, 4.47, 34.39], [-7.87, 1.43, 33.82], [-7.87, 4.48, 33.73], [-6.76, 1.43, 33.16], [-8.97, 1.43, 33.16], [-7.87, 4.44, 32.45], [-10.48, 3.49, 32.21], [-7.87, 0.5, 30.74], [-10.49, 5.67, 30.61], [-11.57, 2.54, 29.78], [-9.34, 2.55, 29.75], [-10.48, 5.59, 29.3], [-10.46, 2.55, 29.1], [-11.6, 5.58, 28.68], [-9.36, 5.55, 28.69], [-10.48, 2.62, 27.82], [-7.86, 3.66, 27.79], [-13.11, 0.56, 48.76], [-0.0, 5.77, 48.78], [-1.12, 2.52, 47.98], [-14.61, 2.51, 47.98], [-0.0, 5.63, 47.51], [-0.0, 2.54, 47.36], [-1.11, 5.6, 46.85], [-14.61, 5.59, 46.85], [-0.0, 2.6, 46.06], [-13.11, 3.53, 45.88], [-0.0, 0.44, 44.39], [-13.11, 1.4, 44.19], [-12.0, 4.48, 43.47], [-14.21, 4.47, 43.48], [-13.11, 1.43, 42.9], [-13.11, 4.48, 42.82], [-12.0, 1.43, 42.25], [-14.21, 1.43, 42.25], [-13.11, 4.45, 41.52], [-0.0, 3.47, 41.35], [-13.11, 0.46, 39.83], [-0.0, 5.58, 39.66], [-1.1, 2.52, 38.93], [-14.63, 2.5, 38.93], [-0.0, 5.55, 38.36], [-0.0, 2.5, 38.28], [-1.1, 5.56, 37.7], [-14.63, 5.55, 37.71], [-0.0, 2.54, 36.98], [-13.11, 3.51, 36.8], [-0.0, 0.42, 35.29], [-13.11, 1.4, 35.11], [-12.0, 4.48, 34.39], [-14.21, 4.47, 34.39], [-13.11, 1.43, 33.82], [-13.11, 4.48, 33.73], [-12.0, 1.43, 33.16], [-14.21, 1.43, 33.16], [-13.11, 4.44, 32.44], [-0.0, 3.48, 32.21], [-13.1, 0.5, 30.75], [-0.0, 5.67, 30.65], [-1.11, 2.53, 29.75], [-14.62, 2.52, 29.75], [-0.0, 5.58, 29.35], [-0.0, 2.54, 29.08], [-1.12, 5.55, 28.73], [-14.61, 5.54, 28.73], [-0.0, 2.63, 27.81], [-13.09, 3.64, 27.89], [-2.62, 0.56, 48.76], [-5.25, 5.77, 48.78], [-6.37, 2.52, 47.98], [-4.12, 2.51, 47.98], [-5.24, 5.63, 47.51], [-5.25, 2.54, 47.36], [-6.35, 5.6, 46.85], [-4.13, 5.59, 46.85], [-5.25, 2.6, 46.06], [-2.62, 3.53, 45.88], [-5.24, 0.44, 44.39], [-2.62, 1.4, 44.19], [-1.52, 4.48, 43.47], [-3.72, 4.47, 43.48], [-2.62, 1.43, 42.9], [-2.62, 4.48, 42.82], [-1.52, 1.43, 42.25], [-3.72, 1.43, 42.25], [-2.63, 4.45, 41.52], [-5.24, 3.47, 41.35], [-2.62, 0.46, 39.83], [-5.25, 5.58, 39.66], [-6.35, 2.52, 38.93], [-4.14, 2.5, 38.93], [-5.24, 5.55, 38.36], [-5.24, 2.5, 38.28], [-6.35, 5.56, 37.7], [-4.14, 5.55, 37.71], [-5.25, 2.54, 36.98], [-2.62, 3.51, 36.8], [-5.24, 0.42, 35.29], [-2.62, 1.4, 35.11], [-1.52, 4.48, 34.39], [-3.72, 4.47, 34.39], [-2.62, 1.43, 33.82], [-2.62, 4.48, 33.73], [-1.52, 1.43, 33.16], [-3.72, 1.43, 33.16], [-2.63, 4.44, 32.45], [-5.25, 3.49, 32.21], [-2.63, 0.5, 30.75], [-5.24, 5.67, 30.61], [-6.38, 2.56, 29.75], [-4.16, 2.53, 29.78], [-5.25, 5.59, 29.3], [-5.27, 2.55, 29.1], [-6.37, 5.57, 28.69], [-4.13, 5.57, 28.68], [-5.25, 2.62, 27.82], [-2.64, 3.64, 27.89]], "relaxed_positions_A": [[-9.83, 1.52, 7.22], [-9.83, 4.57, 8.39], [-11.8, 1.52, 8.39], [-11.8, 3.07, 9.68], [-11.8, 6.06, 9.67], [-7.86, 4.57, 10.97], [-9.83, 1.53, 11.03], [-9.83, 4.57, 12.17], [-11.8, 1.52, 13.62], [-11.8, 4.57, 14.73], [-9.83, 1.52, 14.84], [-9.83, 3.05, 16.1], [-9.83, 0.0, 16.1], [-9.83, 4.57, 17.37], [-7.86, 1.52, 17.47], [-11.8, 4.57, 18.58], [-9.82, 1.51, 20.01], [-9.81, 4.55, 21.17], [-11.76, 1.5, 21.23], [-11.77, 2.98, 22.53], [-11.77, 0.01, 22.53], [-7.86, 4.55, 23.79], [-9.84, 1.5, 23.91], [-9.81, 4.55, 24.99], [-5.9, 1.52, 7.22], [-5.9, 4.57, 8.39], [-7.87, 1.52, 8.39], [-7.87, 3.07, 9.68], [-7.87, 6.06, 9.67], [-3.93, 4.57, 10.97], [-5.89, 1.53, 11.03], [-5.9, 4.57, 12.17], [-7.86, 1.52, 13.62], [-7.86, 4.57, 14.73], [-5.9, 1.52, 14.84], [-5.9, 3.05, 16.1], [-5.9, 0.0, 16.1], [-5.9, 4.57, 17.37], [-3.93, 1.52, 17.47], [-7.86, 4.57, 18.58], [-5.91, 1.51, 20.01], [-5.91, 4.55, 21.17], [-7.86, 1.51, 21.25], [-7.86, 2.99, 22.54], [-7.86, 0.02, 22.54], [-3.98, 4.54, 23.79], [-5.89, 1.5, 23.91], [-5.92, 4.55, 24.99], [-1.97, 1.52, 7.22], [-1.96, 4.57, 8.39], [-3.93, 1.52, 8.39], [-3.94, 3.07, 9.68], [-3.93, 6.06, 9.67], [-0.0, 4.57, 10.97], [-1.96, 1.53, 11.03], [-1.97, 4.57, 12.17], [-3.93, 1.52, 13.62], [-3.93, 4.57, 14.73], [-1.97, 1.52, 14.84], [-1.97, 3.05, 16.1], [-1.97, 0.0, 16.1], [-1.97, 4.57, 17.37], [0.0, 1.52, 17.47], [-3.93, 4.57, 18.58], [-1.98, 1.5, 20.03], [-1.98, 4.54, 21.16], [-3.97, 1.5, 21.23], [-3.96, 2.98, 22.53], [-3.96, 0.01, 22.53], [-0.0, 4.53, 23.76], [-1.96, 1.48, 23.8], [-1.98, 4.54, 24.88], [-13.76, 1.52, 7.22], [-13.76, 4.57, 8.39], [-0.0, 1.52, 8.39], [-0.0, 3.07, 9.68], [-0.0, 6.06, 9.67], [-11.8, 4.57, 10.97], [-13.76, 1.53, 11.03], [-13.76, 4.57, 12.17], [-15.73, 1.52, 13.62], [-15.73, 4.57, 14.73], [-13.76, 1.52, 14.84], [-13.76, 3.05, 16.1], [-13.76, 0.0, 16.1], [-13.76, 4.57, 17.37], [-11.8, 1.52, 17.47], [-15.73, 4.57, 18.58], [-13.75, 1.5, 20.03], [-13.74, 4.54, 21.16], [-15.73, 1.49, 21.2], [-0.0, 2.97, 22.51], [-0.0, 0.0, 22.51], [-11.75, 4.54, 23.79], [-13.77, 1.48, 23.8], [-13.75, 4.54, 24.88], [-7.86, 0.58, 48.73], [-10.49, 5.79, 48.75], [-11.61, 2.55, 47.96], [-9.37, 2.54, 47.96], [-10.49, 5.66, 47.48], [-10.49, 2.56, 47.34], [-11.6, 5.62, 46.82], [-9.37, 5.62, 46.83], [-10.49, 2.63, 46.04], [-7.86, 3.56, 45.85], [-10.49, 0.47, 44.36], [-7.87, 1.42, 44.17], [-6.76, 4.5, 43.45], [-8.97, 4.5, 43.45], [-7.87, 1.46, 42.88], [-7.87, 4.51, 42.79], [-6.76, 1.46, 42.22], [-8.97, 1.45, 42.22], [-7.87, 4.47, 41.5], [-10.49, 3.5, 41.32], [-7.86, 0.49, 39.81], [-10.49, 5.61, 39.63], [-11.59, 2.54, 38.91], [-9.38, 2.53, 38.9], [-10.49, 5.58, 38.33], [-10.49, 2.53, 38.25], [-11.59, 5.59, 37.68], [-9.38, 5.57, 37.68], [-10.49, 2.56, 36.95], [-7.86, 3.54, 36.78], [-10.49, 0.45, 35.26], [-7.87, 1.43, 35.09], [-6.76, 4.5, 34.36], [-8.97, 4.5, 34.37], [-7.87, 1.46, 33.79], [-7.87, 4.51, 33.71], [-6.76, 1.46, 33.14], [-8.97, 1.45, 33.13], [-7.87, 4.47, 32.42], [-10.48, 3.52, 32.21], [-7.86, 0.53, 30.73], [-10.48, 5.67, 30.56], [-11.57, 2.56, 29.77], [-9.34, 2.6, 29.73], [-10.48, 5.64, 29.25], [-10.46, 2.57, 29.09], [-11.6, 5.64, 28.63], [-9.36, 5.64, 28.63], [-10.48, 2.63, 27.81], [-7.86, 3.72, 27.8], [-13.11, 0.58, 48.73], [-0.0, 5.79, 48.75], [-1.12, 2.55, 47.96], [-14.61, 2.54, 47.96], [-0.0, 5.66, 47.48], [-0.0, 2.56, 47.34], [-1.11, 5.62, 46.82], [-14.61, 5.62, 46.83], [-0.0, 2.63, 46.04], [-13.11, 3.56, 45.85], [-0.0, 0.47, 44.36], [-13.11, 1.42, 44.17], [-12.0, 4.5, 43.45], [-14.21, 4.5, 43.45], [-13.11, 1.46, 42.88], [-13.11, 4.51, 42.79], [-12.0, 1.46, 42.22], [-14.21, 1.45, 42.22], [-13.11, 4.47, 41.5], [-0.0, 3.5, 41.32], [-13.11, 0.49, 39.81], [-0.0, 5.61, 39.63], [-1.1, 2.54, 38.91], [-14.63, 2.53, 38.9], [-0.0, 5.58, 38.33], [-0.0, 2.53, 38.25], [-1.1, 5.59, 37.68], [-14.63, 5.57, 37.68], [-0.0, 2.56, 36.95], [-13.11, 3.54, 36.78], [-0.0, 0.45, 35.26], [-13.11, 1.43, 35.09], [-12.0, 4.5, 34.36], [-14.21, 4.5, 34.37], [-13.11, 1.46, 33.79], [-13.11, 4.51, 33.71], [-12.0, 1.46, 33.14], [-14.21, 1.45, 33.13], [-13.11, 4.47, 32.42], [-0.0, 3.52, 32.22], [-13.1, 0.53, 30.74], [-0.0, 5.67, 30.58], [-1.11, 2.57, 29.77], [-14.62, 2.57, 29.77], [-0.0, 5.63, 29.28], [-0.0, 2.58, 29.1], [-1.12, 5.63, 28.66], [-14.61, 5.62, 28.66], [-0.0, 2.66, 27.82], [-13.1, 3.67, 27.91], [-2.62, 0.58, 48.73], [-5.25, 5.79, 48.75], [-6.37, 2.55, 47.96], [-4.12, 2.54, 47.96], [-5.24, 5.66, 47.48], [-5.25, 2.56, 47.34], [-6.35, 5.62, 46.82], [-4.13, 5.62, 46.83], [-5.24, 2.63, 46.04], [-2.62, 3.56, 45.85], [-5.24, 0.47, 44.36], [-2.62, 1.42, 44.17], [-1.52, 4.5, 43.45], [-3.72, 4.5, 43.45], [-2.62, 1.46, 42.88], [-2.62, 4.51, 42.79], [-1.52, 1.46, 42.22], [-3.72, 1.45, 42.22], [-2.63, 4.47, 41.5], [-5.24, 3.5, 41.32], [-2.62, 0.49, 39.81], [-5.25, 5.61, 39.63], [-6.35, 2.54, 38.91], [-4.14, 2.53, 38.9], [-5.24, 5.58, 38.33], [-5.24, 2.53, 38.25], [-6.35, 5.59, 37.68], [-4.14, 5.57, 37.68], [-5.25, 2.56, 36.95], [-2.62, 3.54, 36.78], [-5.24, 0.45, 35.26], [-2.62, 1.43, 35.09], [-1.52, 4.5, 34.36], [-3.72, 4.5, 34.37], [-2.62, 1.46, 33.79], [-2.62, 4.51, 33.71], [-1.52, 1.46, 33.14], [-3.72, 1.45, 33.13], [-2.63, 4.47, 32.42], [-5.25, 3.52, 32.21], [-2.63, 0.53, 30.74], [-5.25, 5.67, 30.56], [-6.39, 2.6, 29.73], [-4.16, 2.56, 29.77], [-5.25, 5.64, 29.25], [-5.27, 2.57, 29.09], [-6.37, 5.64, 28.63], [-4.13, 5.64, 28.63], [-5.25, 2.63, 27.81], [-2.63, 3.68, 27.91]], "largest_force_eV_per_A": 0.074}, "run_times": ["structure search with the learned potential PET-MAD and D3 (246 atoms): 1,059 s on 16 vCPUs (AMD EPYC).", "r²SCAN+rVV10 potentials and edges of a bulk crystal in our DFT code, 2 runs (8 to 20 atoms): 6 to 7 s each on 16 vCPUs (AMD EPYC, Intel Xeon).", "HSE06 band edges of a bulk crystal in our DFT code, 2 runs (8 to 20 atoms): 8 to 10 s each on 16 vCPUs (AMD EPYC).", "r²SCAN+rVV10 relaxation of a slab in our DFT code, 3 runs (96 to 246 atoms): 282 to 1,505 s each on 16 vCPUs (Intel Xeon).", "r²SCAN+rVV10 single point of a slab in our DFT code, 3 runs (96 to 246 atoms): 61 to 560 s each on 16 vCPUs (Intel Xeon)."]}